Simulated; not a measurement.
{"reaction": "HfI4 + N2H4 → Hf(NH2NH)I3 + HI", "what": "Protolysis in the gas: the NH2NH of N2H4 takes the place of I on Hf, and that leaves with its H.", "about": "One reaction of two uncharged molecules in the gas. The first is a precursor for atomic layer or chemical vapour deposition, a fragment of one or the product of its earlier exchanges, and the other a co-reactant, etchant, by-product or radical that it may meet. Such reactions run where doses overlap, and are only analogues of those on a surface. The reaction was listed by rule, so the same pair may react faster in another way, and its molecules may never have been made. Each is taken as a monomer, though some, such as BH3 and many of Al's, dimerise. Formulas show which atoms are joined, and no multiple bonds.", "method": {"program": "PySCF 2.15.1, in Gaussian basis sets with density fitting. Elements beyond Kr have scalar-relativistic core potentials, and lighter ones no relativity.", "search": "The learned potential OrbMol-v2 searched each molecule's shapes, conformers and spins. It sought the path from random guesses with the bonds half made, and by drawing the free molecules together, and followed each saddle down on both sides. Isomers of one complex are taken to interconvert freely.", "structures": "The lowest few forms of each molecule and the lowest path's saddles were relaxed in ωB97X-D3(BJ), in def2-TZVP with def2-SVP on C and H. So were that path's intermediates, and the reactants' complex and the deepest one where the potential binds them by over 34 kJ/mol, in one whole spin. That functional also gave the harmonic vibrations (by finite differences), the dipoles, the Mayer bond orders and the Hirshfeld charges, whose free atoms are spherical, spin-restricted Hartree–Fock ones.", "energies": "Single points on those structures in def2-TZVPD, with no counterpoise correction. ωB97M-V is the main method, and each molecule has the spin that is lowest in it. Open shells are unrestricted, and so is a singlet saddle, pair's complex or molecule with a partly filled d shell, where ωB97X-D3(BJ) finds that lower. Those states were tested for stability only in that functional, from which the others start. The d⁰ molecules of Cr, Ru and Os were tested too, unless a doubt says otherwise, but are taken as open shells only where all four functionals prefer that by 8 kJ/mol or more, since exact exchange favours it. Other singlet molecules are restricted and untested. r²SCAN has no exact exchange, and usually puts barriers too low. Spin–orbit coupling is left out, but for the levels of free O, OH and halogen atoms, which are from separate first-order PBE0 runs in our DFT code.", "CCSD(T)": "On restricted Hartree–Fock orbitals with a frozen core, in def2-TZVPP, plus MP2's change on going to def2-QZVPP. It isn't extrapolated to a complete basis. Transition metals' outer s and p shells, and the d shells of Ga to Br and In to I, are correlated in these valence bases with no counterpoise correction, which overbinds their saddles and complexes (by up to 26 kJ/mol, or 39%, in a few tests in MP2).", "thermal_terms": "Ideal gases at 1 bar, of rigid rotors with unscaled harmonic vibrations, each in one conformer. The entropy of modes under about 100 cm⁻¹ is damped by Grimme's formula. All the methods share these terms.", "rates": "Transition-state theory from the free reactants over each saddle, with Eckart's tunnelling. That is in series with their meeting, as hard spheres 5 Å across, and with the products' parting, by detailed balance with such a meeting (or for a single product, with its falling apart at kT/h). They're forward rates, in the limit of high pressure, with any complex in a steady state. An error of 10 kJ/mol changes one eightfold at 300 °C. The shared entropies' error can be tenfold too, and isn't in the spread."}, "known_errors": ["Against measurements on small molecules, ωB97M-V missed three of our five marks. Its reaction enthalpies are off by 7 kJ/mol on average (8%) in 27 cases with no transition metal, which passed, and by 20 (24%) in 14 with one, which missed. Its 16 rates of abstraction are off threefold on average, which passed. Its 12 other rates are off twentyfold, and their changes between like cases by 106%, which missed. The worst are its only two of transition metals: Ti(NMe2)4 with NH3 is ten million times too slow, for no known reason, and Fe(CO)4 with H2, which changes spin, 20,000 times too fast. Its 20 activation energies are off by 7 kJ/mol (42%), which missed. In that order CCSD(T), which lacks that Ti case, is off by 6%, 16%, elevenfold, eightfold and 21%. Four more cases have no calculated rate. Nearly all the rates are of silanes and germanes, and none is of Mo, W, Ru, Rh or Ir, nor of an exchange between centres, a silylation, an addition to an oxo or a transfer of O.", "In 47 random cases with a rate, most of them small, a separate search from other random starts gave one over ten times higher in 1 (2%), by 300,000 times, and over ten times lower in 2.", "DFT refines only the potential's lowest saddle for a stage, unless that fails. "], "molecules": {"HfI4": {"spin": "singlet", "reacting_bonds": ["Hf–I 2.64 Å, order 1.26"], "charges_e": ["Hf +0.39"], "dipole_D": 0.0, "symmetry_number": 12}, "N2H4": {"spin": "singlet", "reacting_bonds": ["H–N 1.02 Å, order 0.99"], "dipole_D": 2.04, "symmetry_number": 2}, "Hf(NH2NH)I3": {"spin": "singlet", "reacting_bonds": ["Hf–N 1.99 Å, order 1.08; summed over that group's 2 donor atoms, 1.49"], "charges_e": ["Hf +0.47"], "dipole_D": 5.28, "symmetry_number": 1}, "HI": {"spin": "singlet", "reacting_bonds": ["H–I 1.61 Å, order 0.99"], "dipole_D": 0.51, "symmetry_number": 1}}, "reaction_enthalpy_at_298_K_kJ_mol": {"ωB97M-V": -8.7, "PW6B95-D3(BJ)": 4.5, "PBE0-D3(BJ)": 4.3, "r²SCAN-D4": -1.5, "CCSD(T)": -1.3, "range": "13.2 kJ/mol, of values near zero", "signs": "differ"}, "of_which_zero_point_kJ_mol": -13.2, "reaction_entropy_at_298_K_J_mol_K": 0.7, "ωB97M-V_reaction_free_energy_at_1_bar_kJ_mol": {"100 °C": -9.2, "200 °C": -9.9, "300 °C": -10.9, "400 °C": -12.1}, "paths": [{"whole_spin": "singlet", "tries": 240, "path": "The lowest found. A lower one may exist.", "stages": [{"saddle_between": "the reactants' complex and the products' complex, by descents in DFT", "imaginary_mode_cm-1": "512i", "enthalpy_over_the_free_reactants_at_298_K_kJ_mol": {"ωB97M-V": -10.1, "PW6B95-D3(BJ)": -4.0, "PBE0-D3(BJ)": -17.7, "r²SCAN-D4": -24.7, "CCSD(T)": -10.1, "range": "20.7 kJ/mol, 155% of their mean size", "signs": "agree"}, "of_which_zero_point_kJ_mol": -11.5, "entropy_at_298_K_J_mol_K": -152.0, "parting": ["Hf–I 4.54 Å, order 0.04", "H–N 1.47 Å, order 0.25"], "forming": ["Hf–N 2.09 Å, order 0.79; summed over that group's 2 donor atoms, 1.26", "H–I 1.76 Å, order 0.74"], "charge_on_the_first_reactants_atoms_e": -0.18, "structure_Å": "Hf 0.00 0.00 0.00; I -2.27 0.81 1.12; I -1.61 3.31 -2.67; I 2.03 -0.49 1.66; I -0.45 -2.25 -1.35; N 0.53 1.18 -1.64; H 1.27 1.17 -2.33; H -0.55 1.95 -2.28; N 0.77 2.06 -0.53; H 1.74 2.28 -0.37; H 0.20 2.90 -0.63"}], "lowest_complexes_found": [{"what": "the reactants' complex", "enthalpy_over_the_free_reactants_at_298_K_kJ_mol": {"ωB97M-V": -119.7, "PW6B95-D3(BJ)": -114.0, "PBE0-D3(BJ)": -112.1, "r²SCAN-D4": -106.1, "range": "13.6 kJ/mol, 12% of their mean size", "signs": "agree"}, "entropy_at_298_K_J_mol_K": -164.9, "parting": ["Hf–I 2.77 Å, order 0.95", "H–N 1.01 Å, order 0.94"], "forming": ["Hf–N 2.33 Å, order 0.41; summed over that group's 2 donor atoms, 0.82", "H–I 2.98 Å, order 0.00"], "charge_on_the_first_reactants_atoms_e": -0.39}]}], "rates": {"°C": [100, 200, 300, 400], "log10_rate_constant_cm3_per_molecule_and_s": {"ωB97M-V": [-13.0, -13.1, -13.2, -13.2], "PW6B95-D3(BJ)": [-13.9, -13.8, -13.8, -13.7], "PBE0-D3(BJ)": [-11.9, -12.3, -12.5, -12.6], "r²SCAN-D4": [-11.0, -11.5, -11.9, -12.1], "CCSD(T)": [-13.0, -13.1, -13.2, -13.2], "range": [2.9, 2.3, 1.9, 1.6]}, "ωB97M-V_log10_chance_per_collision": [-3.6, -3.8, -3.9, -3.9], "ωB97M-V_limited_at_300_°C_by": "a saddle", "ωB97M-V_tunnelling_factor_at_the_highest_saddle": [1.0, 1.0, 1.0, 1.0]}, "run_times": ["search over shapes, conformers and spins, with the learned potential OrbMol-v2, 4 runs (2 to 9 atoms): 7 to 39 s each on 4 vCPUs (AMD EPYC, Intel Xeon).", "ωB97X-D3(BJ) relaxations and vibrations, and single points in four functionals, in PySCF, 2 runs (5 to 9 atoms): 308 to 478 s each on 8 vCPUs (AMD EPYC).", "ωB97X-D3(BJ) relaxations and vibrations, and single points in four functionals, in PySCF, 2 runs (2 to 6 atoms): 11 to 35 s each on 4 vCPUs (AMD EPYC).", "search for a reaction's path, with the learned potential OrbMol-v2, 2 runs (11 atoms): 252 to 458 s each on 16 vCPUs (AMD EPYC).", "ωB97X-D3(BJ) saddle search and vibrations, and single points in four functionals, in PySCF (11 atoms): 2,287 s on 16 vCPUs (AMD EPYC).", "ωB97X-D3(BJ) relaxation of a complex, its vibrations, and single points in four functionals, in PySCF (11 atoms): 1,058 s on 16 vCPUs (AMD EPYC).", "CCSD(T) in a triple-zeta basis, and MP2 in that and a quadruple-zeta one, in PySCF (11 atoms): 4,603 s on 32 vCPUs (AMD EPYC).", "CCSD(T) in a triple-zeta basis, and MP2 in that and a quadruple-zeta one, in PySCF, 2 runs (5 to 9 atoms): 1,367 to 2,137 s each on 16 vCPUs (AMD EPYC).", "CCSD(T) in a triple-zeta basis, and MP2 in that and a quadruple-zeta one, in PySCF, 2 runs (2 to 6 atoms): 5 to 22 s each on 4 vCPUs (AMD EPYC)."]}